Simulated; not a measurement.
{"series": "On amorphous HfF₄, one Hf atom takes one NH₃ after another", "what_changes": "their number", "about": "These values are gathered from the members' own records, and the series may have further members that aren't given here. A pair of members is compared in the methods that have both. The methods disagree on it if two put it in opposite orders, each by more than any stated margin, and it's otherwise too close to tell if one is within that margin. Signs are counted likewise. A percentage is null where the mean size is within the margin. Agreement between methods doesn't show that they're right.", "quantities": [{"quantity": "the energy to take up the last ligand, in eV", "methods_and_checks": ["A model of a step in thermal atomic layer etching. Materials and reagents are varied systematically, so this pair needn't be a known or workable etch. Each value is the energy of its equation's right side less the left, so a large positive one is a very unfavourable step. What isn't in square brackets is a gas. Each gas is the one written molecule, though some would condense or form dimers, as those of Al and Ga do strongly. Plane-wave PAW DFT, with no zero-point terms. Learned potentials proposed the structures, r²SCAN+rVV10 converged them, and any other method is a single point on those. RPBE has no dispersion term, so can put a state that dispersion binds, as it does a large adsorbed molecule, far too high. This sort of step hasn't been checked against measurements on surfaces. With two or more ligands on the atom, one search alone can miss a far lower form. "], "members": [{"member": "1", "note": "[surface] + NH₃ → [Hf with 1 NH₃]. Its own record lists a doubt.", "r²SCAN+rVV10": -1.75, "HSE06-D3(BJ)": -1.65, "rev-vdW-DF2": -1.54, "RPBE": -0.96, "ωB97M-V": -1.72}, {"member": "2", "note": "[Hf with 1 NH₃] + NH₃ → [Hf with 2 NH₃]. Its own record lists a doubt.", "r²SCAN+rVV10": -1.17, "HSE06-D3(BJ)": -1.08, "rev-vdW-DF2": -1.01, "RPBE": -0.41, "ωB97M-V": -1.12}], "agreement": {"margin": 0.03, "all methods but RPBE": {"on_each_member's_sign": {"agree": 2, "disagree": 0}, "on_each_pair's_order": {"agree": 1, "disagree": 0}}, "all methods": {"on_each_member's_sign": {"agree": 2, "disagree": 0}, "on_each_pair's_order": {"agree": 1, "disagree": 0}}, "HSE06-D3(BJ) against r²SCAN+rVV10": {"on_each_member's_sign": {"agree": 2, "disagree": 0}, "on_each_pair's_order": {"agree": 1, "disagree": 0}, "mean_difference": 0.095, "mean_absolute_difference_as_percent_of_the_mean_size": 6.5, "mean_absolute_difference_in_changes_between_members_as_percent_of_their_mean_size": 1.7}, "rev-vdW-DF2 against r²SCAN+rVV10": {"on_each_member's_sign": {"agree": 2, "disagree": 0}, "on_each_pair's_order": {"agree": 1, "disagree": 0}, "mean_difference": 0.185, "mean_absolute_difference_as_percent_of_the_mean_size": 12.7, "mean_absolute_difference_in_changes_between_members_as_percent_of_their_mean_size": 8.6}, "ωB97M-V against r²SCAN+rVV10": {"on_each_member's_sign": {"agree": 2, "disagree": 0}, "on_each_pair's_order": {"agree": 1, "disagree": 0}, "mean_difference": 0.04, "mean_absolute_difference_as_percent_of_the_mean_size": 2.7, "mean_absolute_difference_in_changes_between_members_as_percent_of_their_mean_size": 3.4}, "RPBE against r²SCAN+rVV10": {"on_each_member's_sign": {"agree": 2, "disagree": 0}, "on_each_pair's_order": {"agree": 1, "disagree": 0}, "mean_difference": 0.775, "mean_absolute_difference_as_percent_of_the_mean_size": 53.1, "mean_absolute_difference_in_changes_between_members_as_percent_of_their_mean_size": 5.2}}}, {"quantity": "the energy for the atom to leave with its ligands, in eV", "methods_and_checks": ["A model of a step in thermal atomic layer etching. Materials and reagents are varied systematically, so this pair needn't be a known or workable etch. Each value is the energy of its equation's right side less the left, so a large positive one is a very unfavourable step. What isn't in square brackets is a gas. Each gas is the one written molecule, though some would condense or form dimers, as those of Al and Ga do strongly. Plane-wave PAW DFT, with no zero-point terms. Learned potentials proposed the structures, r²SCAN+rVV10 converged them, and any other method is a single point on those. RPBE has no dispersion term, so can put a state that dispersion binds, as it does a large adsorbed molecule, far too high. This sort of step hasn't been checked against measurements on surfaces. With two or more ligands on the atom, one search alone can miss a far lower form. "], "members": [{"member": "1", "note": "[Hf with 1 NH₃] → [vacancy] + HfF₄(NH₃). Its own record lists a doubt.", "r²SCAN+rVV10": 3.62, "HSE06-D3(BJ)": 3.32, "rev-vdW-DF2": 2.78, "ωB97M-V": 3.66}, {"member": "2", "note": "[Hf with 2 NH₃] → [vacancy] + HfF₄(NH₃)₂. Its own record lists a doubt.", "r²SCAN+rVV10": 3.87, "HSE06-D3(BJ)": 3.56, "rev-vdW-DF2": 3.0, "ωB97M-V": 3.87}]}, {"quantity": "the energy of the whole removal from this site, in eV", "methods_and_checks": ["A model of a step in thermal atomic layer etching. Materials and reagents are varied systematically, so this pair needn't be a known or workable etch. Each value is the energy of its equation's right side less the left, so a large positive one is a very unfavourable step. What isn't in square brackets is a gas. Each gas is the one written molecule, though some would condense or form dimers, as those of Al and Ga do strongly. Plane-wave PAW DFT, with no zero-point terms. Learned potentials proposed the structures, r²SCAN+rVV10 converged them, and any other method is a single point on those. RPBE has no dispersion term, so can put a state that dispersion binds, as it does a large adsorbed molecule, far too high. This sort of step hasn't been checked against measurements on surfaces. With two or more ligands on the atom, one search alone can miss a far lower form. "], "members": [{"member": "1", "note": "[surface] + NH₃ → [vacancy] + HfF₄(NH₃). Its own record lists a doubt.", "r²SCAN+rVV10": 1.87, "HSE06-D3(BJ)": 1.66, "rev-vdW-DF2": 1.24, "RPBE": -0.02, "ωB97M-V": 1.94}, {"member": "2", "note": "[surface] + 2 NH₃ → [vacancy] + HfF₄(NH₃)₂. Its own record lists a doubt.", "r²SCAN+rVV10": 0.95, "HSE06-D3(BJ)": 0.82, "rev-vdW-DF2": 0.45, "ωB97M-V": 1.03}]}]}